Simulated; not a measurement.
{"material": "P-3m1 AgScSe₂(10-12) on P6₃/mmc LiO(10-10)", "family": "junctions of semiconductors and insulators", "design": {"substrate": "LiO", "film": "AgScSe2", "fit": 1}, "method": "One abrupt interface between two stoichiometric slabs in vacuum, at 0 K, with the film strained to the substrate. Indices are on the axes of each space group's standard setting. Each crystal was relaxed beforehand in r²SCAN+rVV10 in VASP. The learned potential PET-MAD ranked its faces and endings, and with D3 chose the arrangement, and but for magnetic metals and some other magnets set the film's thinning and inner displacements and each slab's far face, which DFT holds as they are. r²SCAN+rVV10 in our DFT code (PAW, 480 eV, dipole correction) relaxed up to 6 Å on each side of the interface, and the same atoms of each slab alone, for up to three pairs of endings. The values are those of the pair with the highest work of separation less the cost of its two cuts, which is the potential's less what the bare slabs gain in DFT. That pair's bare film is then compared, by its shape, with a table, made once beforehand, of the substrates that this library's calculations relaxed for the same cut of its face. Here the most like of them lies clearly above the lowest in a cell that tiles this one, of those with no more paired anions. So the film is also started from that lowest slab, strained to fit, and relaxed and run in the same way as the search's. It ends 0.08 J/m² lower, so the work of separation, the film's bare levels and the dipole are that film's. The field that carries the film's band edges to the interface in the joined cell is still fitted with the search's own film. Band edges are those of the unstrained bulk crystals in HSE06, plus any spin–orbit shift, lined up by the atoms' potentials in each slab's middle, and followed to the interface along any field there. The spin–orbit shifts of AgScSe₂ are from r²SCAN in VASP.", "check_against_measurements": {"summary": "The valence offsets were compared with published measurements on 103 pairs, whatever face was measured, and the conduction offsets on 40, many of them derived from measured gaps. They were 0.91 and 0.93 eV off (root mean square). Half of the valence offsets were within 0.38 eV, but 19 missed by over 1 eV, and the worst by 3.9 eV. Sorted afterwards, those with a face that is said to be made neutral by a partly filled plane, or with a warning of a field, did no better than predicting no change, and those with a gap of over 6 eV were about 1.2 eV off. The work and the dipole are unchecked. About a fifth of the library was added after this comparison: most of its magnets, ordered alloys and semimetals, every crystal of over 24 atoms, and those with Pr, Nd or a noble gas.", "properties": {"valence offset": {"bar": "missed, with a mean error in a change of 0.92 eV, against a bar of 0.35 and 1.76 for predicting no change", "least_change_taken_as_resolved": "0.95 eV"}, "conduction offset": {"bar": "missed, with a mean error in a change of 0.70 eV, against a bar of 0.35 and 1.42 for predicting no change", "least_change_taken_as_resolved": "0.95 eV"}}}, "warnings": ["Nothing tests how far the two crystals would react in time, or whether this interface could be grown. Other faces, endings or oxygen contents can give very different values."], "caution": "Some of these results are doubtful; see the notes after them.", "substrate": {"formula": "LiO", "space_group": "P6_3/mmc", "lattice_lengths_A": [3.1, 3.1, 7.562], "face": "(10-10)", "cells_in_the_ending": 1, "outer_planes_before_relaxing": "Li, O₂ at 0.9 Å, Li₂ at 1.8 Å, LiO₂ at 2.7 Å", "on_the_relaxed_bare_face": "each element's outermost atom lies at a depth of 0.0 Å for Li and 0.7 Å for O", "hse06_gap_eV": 4.36, "r2scan_rvv10_gap_without_spin_orbit_coupling_eV": 2.72, "spin_orbit_coupling_included": false, "bare_ionisation_energy_eV": 4.74, "bare_electron_affinity_eV": 0.38}, "film": {"formula": "AgScSe2", "space_group": "P-3m1", "lattice_lengths_A": [3.885, 3.885, 6.591], "face": "(10-12)", "cells_in_the_ending": 1, "outer_planes_before_relaxing": "Se, AgSc at 0.3 Å, Se at 0.6 Å, Se at 2.4 Å", "on_the_relaxed_bare_face": "each element's outermost atom lies at a depth of 0.0 Å for Se, 0.6 Å for Sc and 1.1 Å for Ag", "note": "The lattice lengths are the unstrained crystal's, and the bare levels the strained film's.", "hse06_gap_eV": 1.35, "r2scan_rvv10_gap_without_spin_orbit_coupling_eV": 0.91, "spin_orbit_coupling_included": true, "bare_ionisation_energy_eV": 5.38, "bare_electron_affinity_eV": 4.03}, "fit": "2 cells of AgScSe₂(10-12) on 3 of LiO(10-10), with [1-210] along [0001], in 70.3 Å² and 224 atoms; the film is strained by −1.2% and −2.7% in the plane and +2.1% along its normal", "values": {"valence_offset_eV": 1.4, "conduction_offset_eV": -1.61, "work_of_separation_J_per_m2": 0.36, "shortest_distance_across_A": 2.08, "interface_dipole_eV": null, "alignment": "straddling (type I), with the lower conduction edge in AgScSe₂ and the higher valence edge in AgScSe₂"}, "standard_errors": {}, "definitions": {"valence_offset_eV": "The film's valence edge less the substrate's.", "conduction_offset_eV": "The film's conduction edge less the substrate's.", "work_of_separation_J_per_m2": "The energy to part the interface into two relaxed slabs, with the film still strained.", "shortest_distance_across_A": "The shortest distance between an atom of the substrate and one of the film.", "interface_dipole_eV": "How far joining raises the film's levels against the substrate's, from where a common vacuum level puts them."}, "search": ["the learned potential PET-MAD, with D3's dispersion, relaxed 32 placings, and has a work of separation of 0.55 J/m² for this one, against its own bare slabs", "LiO ends, before relaxing and in one cell of its face, in Li, O₂ at 0.9 Å, Li₂ at 1.8 Å, LiO₂ at 2.7 Å", "AgScSe₂ ends, before relaxing and in one cell of its face, in Se, AgSc at 0.3 Å, Se at 0.6 Å, Se at 2.4 Å"], "other_endings": [], "bonding": "shortest distance across 2.08 Å (Sc–O, the film's atom first); contacts within 1.17 times their covalent radii and 0.7 Å of both atoms' shortest: Sc–O 1.4 per nm² at 2.08 Å, Se–Li 2.8 per nm² at 2.46–2.56 Å, Ag–Li 1.4 per nm² at 2.91 Å", "structure": {"cell_A": [[0.0, 7.562, 0.0], [-9.301, 0.0, 0.0], [0.0, 0.0, 56.0]], "symbols": "Li O O Li Li Li O O Li O O Li Li Li O O Li O O Li Li Li O O Li O O Li Li Li O O Li O O Li Li Li O O Li O O Li Li O O Li Li O O Li Li Li O O Li O O Li Li Li O O Li O O Li Li Li O O Li O O Li Li Li O O Li O O Li Li Li O O Li O O Li Li O O Li Li O O Li Li Li O O Li O O Li Li Li O O Li O O Li Li Li O O Li O O Li Li Li O O Li O O Li Li Li O O Li O O Li Li O O Li Se Ag Sc Se Se Ag Sc Se Se Ag Sc Se Se Ag Sc Se Se Ag Sc Se Se Ag Sc Se Se Ag Sc Se Se Ag Sc Se Se Ag Sc Se Se Ag Sc Se Se Ag Sc Se Se Ag Sc Se Se Ag Sc Se Se Ag Sc Se Se Ag Sc Se Se Ag Sc Se Se Ag Sc Se Se Ag Sc Se Se Ag Sc Se Se Ag Sc Se", "substrate_atoms": 144, "positions_from_the_learned_potential_A": [[-4.64, 5.67, 7.62], [-6.19, 4.9, 8.34], [-6.19, 6.44, 8.33], [-4.65, 0.04, 9.3], [-4.66, 3.74, 9.31], [-3.1, 5.67, 10.12], [-3.1, 2.65, 10.05], [-3.1, 1.13, 10.05], [-4.65, 1.89, 10.95], [-4.65, 4.91, 10.99], [-4.65, 6.43, 10.99], [-3.1, 0.03, 11.88], [-3.1, 3.76, 11.88], [-4.65, 5.67, 12.76], [-4.65, 2.66, 12.76], [-4.65, 1.12, 12.76], [-6.2, 1.89, 13.66], [-6.2, 4.9, 13.66], [-6.2, 6.44, 13.66], [-4.65, 0.0, 14.55], [-4.65, 3.78, 14.55], [-3.1, 5.67, 15.45], [-3.1, 2.66, 15.45], [-3.1, 1.12, 15.45], [-4.65, 1.89, 16.34], [-4.65, 4.9, 16.34], [-4.65, 6.44, 16.34], [-3.1, 0.0, 17.24], [-3.1, 3.78, 17.24], [-4.65, 5.67, 18.13], [-4.65, 2.66, 18.13], [-4.65, 1.12, 18.13], [-6.2, 1.9, 19.02], [-6.2, 4.91, 19.04], [-6.2, 6.43, 19.04], [-4.66, 7.54, 19.9], [-4.65, 3.82, 19.92], [-3.11, 5.68, 20.84], [-3.11, 2.66, 20.75], [-3.11, 1.14, 20.72], [-4.64, 1.9, 21.63], [-4.65, 4.91, 21.73], [-4.66, 6.43, 21.73], [-6.13, 7.5, 22.52], [-6.07, 3.91, 22.62], [-4.6, 2.62, 23.42], [-4.57, 1.09, 23.34], [-5.95, 1.72, 24.36], [-1.54, 5.67, 7.62], [-3.09, 4.9, 8.34], [-3.09, 6.44, 8.33], [-1.55, 0.04, 9.3], [-1.56, 3.74, 9.31], [-9.3, 5.67, 10.12], [-0.0, 2.65, 10.05], [-9.3, 1.13, 10.05], [-1.55, 1.89, 10.95], [-1.55, 4.91, 10.99], [-1.55, 6.43, 10.99], [-9.3, 0.03, 11.88], [-0.0, 3.76, 11.88], [-1.55, 5.67, 12.76], [-1.55, 2.66, 12.76], [-1.55, 1.12, 12.76], [-3.1, 1.89, 13.66], [-3.1, 4.9, 13.66], [-3.1, 6.44, 13.66], [-1.55, 0.0, 14.55], [-1.55, 3.78, 14.55], [-0.0, 5.67, 15.45], [-0.0, 2.66, 15.45], [-0.0, 1.12, 15.45], [-1.55, 1.89, 16.34], [-1.55, 4.9, 16.34], [-1.55, 6.44, 16.34], [-0.0, 0.0, 17.24], [-0.0, 3.78, 17.24], [-1.55, 5.67, 18.13], [-1.55, 2.66, 18.13], [-1.55, 1.12, 18.13], [-3.1, 1.89, 18.98], [-3.1, 4.91, 19.02], [-3.1, 6.44, 19.02], [-1.56, 7.53, 19.89], [-1.57, 3.83, 19.9], [-9.28, 5.68, 20.84], [-9.25, 2.65, 20.84], [-9.27, 1.12, 20.78], [-1.55, 1.9, 21.56], [-1.57, 4.92, 21.7], [-1.56, 6.44, 21.7], [-3.1, 0.02, 22.44], [-3.1, 3.78, 22.48], [-1.57, 2.65, 23.34], [-1.6, 1.12, 23.25], [-3.05, 1.87, 24.22], [-7.74, 5.67, 7.62], [-9.29, 4.9, 8.34], [-9.29, 6.44, 8.33], [-7.75, 0.04, 9.3], [-7.76, 3.74, 9.31], [-6.2, 5.67, 10.12], [-6.2, 2.65, 10.05], [-6.2, 1.13, 10.05], [-7.75, 1.89, 10.95], [-7.75, 4.91, 10.99], [-7.75, 6.43, 10.99], [-6.2, 0.03, 11.88], [-6.2, 3.76, 11.88], [-7.75, 5.67, 12.76], [-7.75, 2.66, 12.76], [-7.75, 1.12, 12.76], [-9.3, 1.89, 13.66], [-9.3, 4.9, 13.66], [-9.3, 6.44, 13.66], [-7.75, 0.0, 14.55], [-7.75, 3.78, 14.55], [-6.2, 5.67, 15.45], [-6.2, 2.66, 15.45], [-6.2, 1.12, 15.45], [-7.75, 1.89, 16.34], [-7.75, 4.9, 16.34], [-7.75, 6.44, 16.34], [-6.2, 0.0, 17.24], [-6.2, 3.78, 17.24], [-7.75, 5.67, 18.13], [-7.75, 2.66, 18.13], [-7.75, 1.12, 18.13], [-9.3, 1.89, 19.02], [-9.3, 4.91, 19.04], [-9.3, 6.43, 19.03], [-7.75, 7.56, 19.91], [-7.75, 3.78, 19.96], [-6.22, 5.67, 20.86], [-6.23, 2.65, 20.86], [-6.21, 1.12, 20.8], [-7.74, 1.84, 21.7], [-7.76, 4.9, 21.82], [-7.76, 6.43, 21.79], [-0.09, 7.49, 22.48], [-0.14, 3.95, 22.55], [-7.7, 2.5, 24.29], [-7.71, 1.2, 23.53], [-0.16, 1.8, 24.17], [-8.7, 6.26, 48.38], [-5.82, 6.26, 47.86], [-1.25, 4.38, 47.93], [-3.16, 6.27, 48.06], [-6.37, 4.37, 45.94], [-3.6, 4.38, 45.87], [-8.25, 6.26, 45.73], [-0.84, 4.37, 45.35], [-3.97, 6.28, 43.58], [-1.2, 6.27, 43.29], [-5.85, 4.38, 43.29], [-7.73, 6.26, 43.0], [-1.59, 0.6, 41.18], [-8.13, 4.38, 40.89], [-3.48, 6.27, 40.89], [-5.35, 4.37, 40.59], [-8.52, 6.28, 38.78], [-5.75, 6.27, 38.48], [-1.1, 4.38, 38.48], [-2.98, 6.26, 38.19], [-6.15, 0.6, 36.37], [-3.38, 4.38, 36.08], [-8.03, 6.27, 36.08], [-0.61, 4.37, 35.78], [-3.78, 6.28, 33.97], [-1.01, 6.27, 33.67], [-5.66, 4.38, 33.67], [-7.53, 6.26, 33.38], [-1.4, 0.6, 31.56], [-7.93, 4.38, 31.27], [-3.28, 6.27, 31.27], [-5.16, 4.37, 30.97], [-8.28, 6.28, 29.2], [-5.53, 6.08, 28.72], [-0.86, 4.37, 28.83], [-2.74, 6.26, 28.65], [-5.93, 0.62, 26.64], [-3.25, 4.42, 26.61], [-7.86, 6.3, 26.64], [-0.44, 4.46, 26.14], [-8.7, 2.48, 48.38], [-5.82, 2.48, 47.86], [-1.25, 0.6, 47.93], [-3.16, 2.48, 48.06], [-6.37, 0.59, 45.94], [-3.6, 0.6, 45.87], [-8.25, 2.48, 45.73], [-0.84, 0.59, 45.35], [-3.97, 2.49, 43.58], [-1.2, 2.49, 43.29], [-5.85, 0.6, 43.29], [-7.73, 2.48, 43.0], [-1.59, 4.39, 41.18], [-8.13, 0.6, 40.89], [-3.48, 2.49, 40.89], [-5.35, 0.58, 40.59], [-8.52, 2.49, 38.78], [-5.75, 2.49, 38.48], [-1.1, 0.6, 38.48], [-2.98, 2.48, 38.19], [-6.15, 4.39, 36.37], [-3.38, 0.6, 36.08], [-8.03, 2.49, 36.08], [-0.61, 0.58, 35.78], [-3.78, 2.49, 33.97], [-1.01, 2.49, 33.67], [-5.66, 0.6, 33.67], [-7.53, 2.48, 33.38], [-1.4, 4.39, 31.56], [-7.93, 0.6, 31.27], [-3.28, 2.49, 31.27], [-5.16, 0.59, 30.96], [-8.28, 2.52, 29.15], [-5.56, 2.52, 28.69], [-0.87, 0.64, 28.9], [-2.77, 2.51, 28.59], [-5.92, 4.47, 26.4], [-3.28, 0.51, 26.74], [-7.84, 2.56, 26.39], [-0.46, 0.57, 26.28]], "relaxed_positions_A": [[-4.64, 5.67, 7.62], [-6.19, 4.9, 8.34], [-6.19, 6.44, 8.33], [-4.65, 0.04, 9.3], [-4.66, 3.74, 9.31], [-3.1, 5.67, 10.12], [-3.1, 2.65, 10.05], [-3.1, 1.13, 10.05], [-4.65, 1.89, 10.95], [-4.65, 4.91, 10.99], [-4.65, 6.43, 10.99], [-3.1, 0.03, 11.88], [-3.1, 3.76, 11.88], [-4.65, 5.67, 12.76], [-4.65, 2.66, 12.76], [-4.65, 1.12, 12.76], [-6.2, 1.89, 13.66], [-6.2, 4.9, 13.66], [-6.2, 6.44, 13.66], [-4.65, 0.0, 14.55], [-4.65, 3.78, 14.55], [-3.1, 5.67, 15.45], [-3.1, 2.66, 15.45], [-3.1, 1.12, 15.45], [-4.65, 1.89, 16.34], [-4.65, 4.9, 16.34], [-4.65, 6.44, 16.34], [-3.1, 0.0, 17.24], [-3.1, 3.78, 17.24], [-4.65, 5.67, 18.13], [-4.65, 2.66, 18.13], [-4.65, 1.12, 18.13], [-6.2, 1.89, 19.03], [-6.21, 4.91, 19.05], [-6.21, 6.43, 19.04], [-4.65, 7.54, 19.91], [-4.65, 3.81, 19.92], [-3.11, 5.67, 20.83], [-3.11, 2.66, 20.75], [-3.11, 1.13, 20.72], [-4.64, 1.89, 21.64], [-4.64, 4.91, 21.74], [-4.65, 6.42, 21.73], [-6.12, 7.49, 22.52], [-6.07, 3.9, 22.6], [-4.62, 2.62, 23.44], [-4.57, 1.08, 23.35], [-5.97, 1.7, 24.36], [-1.54, 5.67, 7.62], [-3.09, 4.9, 8.34], [-3.09, 6.44, 8.33], [-1.55, 0.04, 9.3], [-1.56, 3.74, 9.31], [-9.3, 5.67, 10.12], [-0.0, 2.65, 10.05], [-9.3, 1.13, 10.05], [-1.55, 1.89, 10.95], [-1.55, 4.91, 10.99], [-1.55, 6.43, 10.99], [-9.3, 0.03, 11.88], [-0.0, 3.76, 11.88], [-1.55, 5.67, 12.76], [-1.55, 2.66, 12.76], [-1.55, 1.12, 12.76], [-3.1, 1.89, 13.66], [-3.1, 4.9, 13.66], [-3.1, 6.44, 13.66], [-1.55, 0.0, 14.55], [-1.55, 3.78, 14.55], [0.0, 5.67, 15.45], [0.0, 2.66, 15.45], [0.0, 1.12, 15.45], [-1.55, 1.89, 16.34], [-1.55, 4.9, 16.34], [-1.55, 6.44, 16.34], [0.0, 0.0, 17.24], [0.0, 3.78, 17.24], [-1.55, 5.67, 18.13], [-1.55, 2.66, 18.13], [-1.55, 1.12, 18.13], [-3.1, 1.89, 18.99], [-3.1, 4.91, 19.02], [-3.1, 6.44, 19.02], [-1.56, 7.53, 19.9], [-1.56, 3.82, 19.91], [-9.28, 5.67, 20.84], [-9.25, 2.65, 20.84], [-9.27, 1.12, 20.79], [-1.56, 1.9, 21.58], [-1.57, 4.92, 21.71], [-1.56, 6.43, 21.71], [-3.1, -0.01, 22.45], [-3.1, 3.8, 22.48], [-1.57, 2.64, 23.36], [-1.6, 1.11, 23.27], [-3.06, 1.87, 24.21], [-7.74, 5.67, 7.62], [-9.29, 4.9, 8.34], [-9.29, 6.44, 8.33], [-7.75, 0.04, 9.3], [-7.76, 3.74, 9.31], [-6.2, 5.67, 10.12], [-6.2, 2.65, 10.05], [-6.2, 1.13, 10.05], [-7.75, 1.89, 10.95], [-7.75, 4.91, 10.99], [-7.75, 6.43, 10.99], [-6.2, 0.03, 11.88], [-6.2, 3.76, 11.88], [-7.75, 5.67, 12.76], [-7.75, 2.66, 12.76], [-7.75, 1.12, 12.76], [-9.3, 1.89, 13.66], [-9.3, 4.9, 13.66], [-9.3, 6.44, 13.66], [-7.75, 0.0, 14.55], [-7.75, 3.78, 14.55], [-6.2, 5.67, 15.45], [-6.2, 2.66, 15.45], [-6.2, 1.12, 15.45], [-7.75, 1.89, 16.34], [-7.75, 4.9, 16.34], [-7.75, 6.44, 16.34], [-6.2, 0.0, 17.24], [-6.2, 3.78, 17.24], [-7.75, 5.67, 18.13], [-7.75, 2.66, 18.13], [-7.75, 1.12, 18.13], [-9.3, 1.89, 19.02], [-9.3, 4.91, 19.04], [-9.3, 6.44, 19.03], [-7.75, 7.56, 19.91], [-7.75, 3.78, 19.95], [-6.22, 5.67, 20.86], [-6.23, 2.65, 20.86], [-6.22, 1.12, 20.81], [-7.74, 1.84, 21.71], [-7.76, 4.89, 21.83], [-7.76, 6.42, 21.81], [-0.09, 7.48, 22.48], [-0.14, 3.93, 22.55], [-7.71, 2.48, 24.35], [-7.72, 1.21, 23.54], [-0.17, 1.77, 24.19], [-8.69, 6.28, 48.43], [-5.8, 6.27, 47.91], [-1.24, 4.39, 47.98], [-3.15, 6.28, 48.11], [-6.35, 4.38, 45.99], [-3.59, 4.4, 45.92], [-8.24, 6.28, 45.78], [-0.83, 4.39, 45.4], [-3.96, 6.29, 43.63], [-1.19, 6.28, 43.34], [-5.84, 4.39, 43.34], [-7.72, 6.27, 43.05], [-1.58, 0.62, 41.23], [-8.11, 4.39, 40.94], [-3.46, 6.28, 40.94], [-5.34, 4.38, 40.64], [-8.51, 6.29, 38.83], [-5.74, 6.28, 38.53], [-1.09, 4.39, 38.53], [-2.97, 6.27, 38.24], [-6.14, 0.62, 36.42], [-3.37, 4.39, 36.13], [-8.02, 6.28, 36.13], [-0.59, 4.38, 35.83], [-3.76, 6.29, 34.02], [-0.99, 6.28, 33.72], [-5.64, 4.39, 33.72], [-7.52, 6.27, 33.43], [-1.39, 0.62, 31.61], [-7.92, 4.39, 31.32], [-3.27, 6.28, 31.32], [-5.16, 4.38, 31.01], [-8.26, 6.29, 29.26], [-5.51, 6.01, 28.74], [-0.85, 4.38, 28.9], [-2.74, 6.27, 28.69], [-5.94, 0.63, 26.68], [-3.25, 4.44, 26.64], [-7.87, 6.31, 26.69], [-0.45, 4.48, 26.2], [-8.69, 2.49, 48.43], [-5.8, 2.49, 47.91], [-1.24, 0.61, 47.98], [-3.15, 2.5, 48.11], [-6.35, 0.6, 45.99], [-3.59, 0.61, 45.92], [-8.24, 2.49, 45.78], [-0.83, 0.6, 45.4], [-3.96, 2.51, 43.63], [-1.19, 2.5, 43.34], [-5.84, 0.61, 43.34], [-7.72, 2.49, 43.05], [-1.58, 4.4, 41.23], [-8.11, 0.61, 40.94], [-3.46, 2.5, 40.94], [-5.34, 0.6, 40.64], [-8.51, 2.51, 38.83], [-5.74, 2.5, 38.53], [-1.09, 0.61, 38.53], [-2.97, 2.49, 38.24], [-6.14, 4.4, 36.42], [-3.37, 0.61, 36.13], [-8.02, 2.5, 36.13], [-0.59, 0.6, 35.83], [-3.76, 2.51, 34.02], [-0.99, 2.5, 33.72], [-5.64, 0.61, 33.72], [-7.52, 2.49, 33.43], [-1.39, 4.4, 31.61], [-7.92, 0.61, 31.32], [-3.27, 2.5, 31.32], [-5.15, 0.61, 31.0], [-8.27, 2.53, 29.2], [-5.55, 2.55, 28.73], [-0.86, 0.65, 28.96], [-2.77, 2.52, 28.63], [-5.92, 4.49, 26.44], [-3.3, 0.5, 26.77], [-7.85, 2.57, 26.42], [-0.47, 0.58, 26.33]], "largest_force_eV_per_A": 0.049}, "notes_on_the_results": {"warnings": ["Alone, the slab of AgScSe₂ has rearranged, moving an atom of Ag by 2.5 Å. Its bare levels are that slab's, and the work is measured against it.", "The joined cell is the search's own, and wasn't started again from the lower bare film, so it may not be the lowest. A lower one would have a higher work, and could have another line-up and dipole.", "The comparison with measurements had each search's own bare slabs and joined cell, so it doesn't test a work that is found this way."], "why_null": "Values of interface_dipole_eV that aren't known to be sound are left out."}, "run_times": ["structure search with the learned potential PET-MAD and D3 (224 atoms): 711 s on 16 vCPUs (AMD EPYC).", "r²SCAN+rVV10 potentials and edges of a bulk crystal in our DFT code, 2 runs (4 to 8 atoms): 3 to 4 s each on 16 vCPUs (AMD EPYC).", "HSE06 band edges of a bulk crystal in our DFT code, 2 runs (4 to 8 atoms): 3 to 14 s each on 16 vCPUs (AMD EPYC).", "r²SCAN+rVV10 relaxation of a slab in our DFT code, 3 runs (80 to 224 atoms): 53 to 315 s each on 16 vCPUs (AMD EPYC, Intel Xeon).", "r²SCAN+rVV10 single point of a slab in our DFT code, 3 runs (80 to 224 atoms): 50 to 246 s each on 16 vCPUs (AMD EPYC, Intel Xeon).", "r²SCAN+rVV10 relaxation of the film that starts from the table's slab in our DFT code (80 atoms): 178 s on 16 vCPUs (Intel Xeon).", "r²SCAN+rVV10 single point of the film that starts from the table's slab in our DFT code (80 atoms): 49 s on 16 vCPUs (Intel Xeon).", "HSE06 band edges of LiO, at listed points and over the zone, in our DFT code (8 atoms): 9 s on 16 vCPUs (Intel Xeon).", "HSE06 band edges of AgScSe₂, at listed points and over the zone, in our DFT code (4 atoms): 13 s on 16 vCPUs (Intel Xeon)."]}